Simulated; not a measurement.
{"property": "energy of slip along a plane", "host": "InN", "host_structure": "wurtzite", "slip": "slip by 1/3[1 -1 0 0] on (0 0 0 1), in the glide set", "condition": "+3% of normal strain", "series": ["The slip by 1/3[1 -1 0 0] on (0 0 0 1), in the glide set in wurtzite InN, by normal strain"], "definition": "It's the generalised stacking-fault energy: the excess over the perfect crystal, for each unit of area, as the crystal above a plane slips on that below. Its highest value is the unstable fault energy, and isn't a dislocation's Peierls barrier. On the straight path the atoms and the cell relax only along the normal. No atom relaxes along the vector, and the plane keeps its smallest cell, so a lower route may exist. Where the plane has unlike gaps between its layers of atoms, the curve is for one of them, which the structure shows. The strain lies along the normal, with the plane's lattice held. Every functional's energy is at r²SCAN's constant normal stress, and counts the work done against that, which is most of the strain's effect, so their agreement on it says little.", "method": "r²SCAN, with plane waves and PAW, in a leaning periodic cell of 16 atoms with no vacuum, and one slip plane in its 24 Å. The learned potential PET-MAD mapped 77 shifts, up to 0.7 Å to either side of the straight path, in the unstrained neutral crystal. It found no route over 4% lower, and r²SCAN's top fell by under 2% when it was shaken and freed sideways. The plane waves faded out smoothly about a cutoff of 510 eV, with Gaussian smearing of 0.05 eV, and energies are taken to zero width. It was relaxed on 8×8×1 k-points, and its energy is on 13×13×1. The DFT code's search for lower electronic states ran on each final structure, and included magnetic ones. HSE06, PBEsol and LDA repeated the highest points and the end as single points on r²SCAN's structures, at 480, 480 and 480 eV. The structures were scaled by 0.998 for PBEsol and 0.988 for LDA, which brings the pure host to that functional's own volume. HSE06 took the coarser mesh, and its energies add r²SCAN's change from that to the finer one. There is no spin–orbit coupling, and no vibration or temperature. Neighbours are listed out to 2.64 Å, or to 1.22 times the nearest one's distance if that is more.", "known_errors": "The energy of slip hasn't been checked against measurements. Cells half as long again moved six curves' tops by 0.3% on average. A search on a wider grid, with about four times the points, found no lower unbroken path for any of 20 curves drawn at random. The effect of strain or of carriers hasn't been checked against measurements.", "doubts": ["Some of these results are doubtful; see the notes after them."], "geometry_r2SCAN": {"vector_in_the_printed_cells_ang": [0.0, 2.048, 0.0], "its_length_ang": 2.048, "gap_between_the_atomic_planes_ang": 0.744}, "straight_path": {"highest_energy_mJ_per_m2": {"r2SCAN": 1289, "HSE06": 1297, "PBEsol": 1230, "LDA": 1320}, "agreement": "The methods agree on the sign. They span 90, or 7% of their mean size.", "its_share_of_the_vector": 0.5, "steepest_slope_r2SCAN_GPa": 20.17, "curve_r2SCAN": {"share_of_the_vector": [0.1, 0.2, 0.3, 0.4, 0.5, 0.6, 0.7, 0.8, 0.9, 1.0], "energy_mJ_per_m2": [213, 613, 973, 1206, 1289, 1218, 998, 653, 267, 63.0], "restoring_stress_GPa": [17.58, 19.7, 14.86, 7.79, 0.29, -7.18, -14.17, -18.97, -17.01, 0.0], "expansion_along_the_normal_ang": [0.04, 0.1, 0.16, 0.21, 0.22, 0.22, 0.18, 0.12, 0.06, 0.03], "gap_on_the_mesh_eV": [0.58, 0.41, 0.28, 0.21, 0.18, 0.21, 0.28, 0.38, 0.52, 0.6], "shortest_distance_across_the_plane_ang": ["N–In 2.10", "N–In 2.06", "N–In 2.04", "N–In 2.03", "N–In 2.03", "N–In 2.03", "N–In 2.04", "N–In 2.07", "N–In 2.11", "N–In 2.18"]}, "at_the_highest_point_r2SCAN": {"on_the_coarser_mesh_mJ_per_m2": 1290, "nearest_inequivalent_atoms": [{"element": "N", "height_ang": -3.41, "neighbours_ang": "3 In at 2.184, 1 In at 2.190", "bader_charge_e": -1.53}, {"element": "In", "height_ang": -2.65, "neighbours_ang": "1 N at 2.160, 3 N at 2.184", "bader_charge_e": 1.56}, {"element": "N", "height_ang": -0.49, "neighbours_ang": "2 In at 2.031, 1 In at 2.160", "bader_charge_e": -1.5}, {"element": "In", "height_ang": 0.49, "neighbours_ang": "2 N at 2.031, 1 N at 2.194", "bader_charge_e": 1.47}, {"element": "N", "height_ang": 2.69, "neighbours_ang": "3 In at 2.186, 1 In at 2.194", "bader_charge_e": -1.53}, {"element": "In", "height_ang": 3.45, "neighbours_ang": "4 N at 2.187", "bader_charge_e": 1.53}], "cell_ang": [[3.548, 0.0, 0.0], [1.774, 3.072, 0.0], [0.0, 1.024, 23.8]], "atoms_ang": ["In 1.774 1.024 0.314", "N 1.774 1.024 2.505", "In 3.548 2.048 3.263", "N 3.548 2.048 5.453", "In 1.774 1.024 6.212", "N 1.774 1.024 8.402", "In 3.548 2.048 9.161", "N 3.548 2.048 11.321", "In 1.774 2.048 12.309", "N 1.774 2.048 14.503", "In 3.548 3.072 15.266", "N 3.548 3.072 17.456", "In 1.774 2.048 18.215", "N 1.774 2.048 20.406", "In 3.548 3.072 21.164", "N 3.548 3.072 23.355"]}}, "energy_at_the_straight_path's_end_mJ_per_m2": {"r2SCAN": 63.0, "HSE06": 76.8, "PBEsol": 49.6, "LDA": 51.1}, "perfect_crystal_r2SCAN": {"space_group": "P6_3mc (186)", "unstrained_cell_to_which_the_indices_refer": {"a_ang": 3.548, "b_ang": 3.548, "c_ang": 5.722, "alpha": 90.0, "beta": 90.0, "gamma": 120.0}, "bulk_modulus_at_fixed_shape_and_sites_GPa": 140, "unstrained_gap_eV": 0.08, "stress_xx_yy_zz_GPa_tension_positive": [2.4, 2.4, 6.7], "atoms": [{"element": "In", "neighbours_ang": "3 N at 2.179, 1 N at 2.202", "bader_charge_e": 1.54}, {"element": "N", "neighbours_ang": "3 In at 2.179, 1 In at 2.202", "bader_charge_e": -1.54}]}, "notes_on_the_results": {"doubts": ["In HSE06 the DFT code warned of gap_may_close. That is a numerical caution on a cell with little or no gap, and not a finding."]}, "run_times": ["r²SCAN relaxation of the perfect crystal, in the DFT code (4 atoms): 14 s on 8 vCPUs (AMD EPYC).", "a search of paths of slip on the learned potential PET-MAD (8 atoms): 15 s on 16 vCPUs (AMD EPYC).", "r²SCAN single points of the perfect crystal, in the DFT code (16 atoms): 86 s on 8 vCPUs (Intel Xeon).", "r²SCAN relaxations and single points along a slip, in the DFT code, 2 runs (16 atoms): 60 to 1,094 s each on 16 vCPUs (AMD EPYC, Intel Xeon).", "HSE06 single points on r²SCAN's structures, in the DFT code (16 atoms): 404 s on 16 vCPUs (AMD EPYC).", "PBEsol search for the perfect crystal's volume, in the DFT code (4 atoms): 5 s on 8 vCPUs (AMD EPYC).", "PBEsol single points on r²SCAN's structures, in the DFT code (16 atoms): 106 s on 16 vCPUs (Intel Xeon).", "LDA search for the perfect crystal's volume, in the DFT code (4 atoms): 6 s on 8 vCPUs (AMD EPYC).", "LDA single points on r²SCAN's structures, in the DFT code (16 atoms): 78 s on 16 vCPUs (Intel Xeon)."]}